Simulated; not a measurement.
{"property": "nucleation of a metal on a surface: a small cluster, flat against heaped", "metal": "Bi", "atoms": 2, "substrate": "Ag(111)", "series": ["Bi clusters on Ag(111), by the number of atoms", "Clusters of 2 atoms on Ag(111), by the metal", "Clusters of 2 Bi atoms, by the substrate"], "slab": "The slab was cut from the bulk crystal, and its lowest 32 atoms are held. Its cell has 64 atoms.", "method": "Plane-wave PAW DFT, with a dipole correction, a 3×3 k-mesh and 0.15 eV of Gaussian smearing, from which the energies are extrapolated to none. r²SCAN+rVV10 (cutoff 450 eV) chose the structures. RPBE (420 eV) and PBEsol (420 eV) relaxed those again wherever they give a value, with no wider search. Each of these has its own lattice constant. In the DFT code each final energy had a search for lower electronic states with collinear spins, which doesn't try every magnetic order. There is no spin–orbit, zero-point or thermal term, and no vibrations were calculated. The free atom is in each method's lowest state, which needn't be the real atom's.", "search": "The learned potentials PET-MAD-S v1.6.0 and PET-OMat-S v1.0.0 (with D3) relaxed 200 random, grown and altered starts, and any that split or came within 4.3 Å of its periodic image was dropped. r²SCAN+rVV10 at 450 eV on a 2×2 k-mesh shifted off Γ began to relax 5 of their low structures, and went on with 3, of which 2 had the full settings. A potential also chose some of the relaxations' steps, but every structure here ends on DFT's own forces (at most 0.06 eV/Å, or 0.08 in the other relaxed methods).", "definitions": "A cluster is heaped if an atom sits on top of others, or stands over 1.2 Å above one and clearly further from the slab, so an upright one counts. Any other is called flat, and can be tilted, puckered or even three-dimensional. Either may be a saddle. One under which a bond of the slab has parted counts apart, as reacted. Reactions, alloying and defects weren't searched for. But for their difference, the energies are of the lower of flat and heaped, and a positive binding is a gain.", "known_errors": "This method missed our own marks against measurements. In r²SCAN+rVV10, dimers' binding on metals had a median error of 47% (0.09 eV; always guessing the measured median gives 34%), too strong in 6 of 14, with the right sign in 10 of 11 changes over 0.1 eV. Lone atoms' binding, nearly all on metals, had a median error of 26% (0.53 eV; always guessing the measured median gives 15%), too strong in 21 of 26, with the right sign in 48 of 62 changes over 0.1 eV. Whether the flat cluster of six is the lower gave the observed wetting in 50 of 59 pairs, and wrongly said 'wets' in 9 and 'does not wet' in 0, while guessing that metals alone are wetted gets 50. No nitride, silica or passivated face was among these. A search of twice the effort from another seed, on 25 random pairs of this sort, ended over 0.1 eV lower for 8 of 129 structures and as much higher for 1 (by at most 1.2 eV, or 11% of that one's binding against free atoms). It found 6 forms that the first hadn't, and missed 3. With a denser mesh (and a metal one layer thicker) or a wider sheet, the binding per atom of 12 clusters of four against free atoms moved by at most 0.09 eV (2%). Heaped less flat moved by at most 0.11 eV (10% of its mean size), but for one case whose new search missed the lowest heap, by 2.0 eV.", "energies_eV": {"binding per atom, against lone adatoms": {"r²SCAN+rVV10": 0.22, "RPBE": 0.22, "PBEsol": 0.22}, "binding of the last atom, against a lone adatom": {"r²SCAN+rVV10": 0.44, "RPBE": 0.43, "PBEsol": 0.44}, "binding per atom, against free atoms": {"r²SCAN+rVV10": 2.65, "RPBE": 2.08, "PBEsol": 3.02}}, "agreement_on_the_sign": {"binding per atom, against lone adatoms": "all 3 methods agree"}, "forms_not_found": {"heaped": "The potentials' search gave no heaped structure, so DFT tried none."}, "structures_in_r²SCAN+rVV10": {"surface_cell_ang": [[11.53, 0.0], [5.77, 9.99]], "flat": {"shape": "a line", "raised_atoms": 0, "distances_between_neighbours_ang": [3.01], "each_atom's_nearest_in_the_slab_ang": ["Ag 2.84, Ag 2.87, Ag 2.94", "Ag 2.85, Ag 2.86, Ag 2.94"], "heights_over_the_clean_slab's_highest_atom_but_H_ang": [2.33, 2.33], "largest_move_of_a_slab_atom_but_H_ang": 0.08, "bader_charge_e": 0.18, "atoms'_Hirshfeld_moments_muB": [0.0, 0.0], "moment_of_the_cell_muB": 0.0, "work_function_eV": 4.35, "binding_within_the_cluster_lifted_off_and_frozen_eV": 1.88, "binding_of_that_frozen_cluster_to_the_slab_eV": 3.43, "distance_to_its_periodic_image_ang": 8.5, "atoms_from_its_middle_ang": ["Bi -1.51 -0.01 0.00", "Bi 1.51 0.01 0.00"], "nearest_slab_atoms_ang": ["Ag -1.46 -1.68 -2.30", "Ag 1.44 -1.67 -2.29", "Ag 2.90 0.92 -2.33", "Ag -2.91 0.92 -2.32", "Ag -0.01 0.97 -2.33"]}}, "lone_adatom": {"binding_against_the_free_atom_eV": {"r²SCAN+rVV10": 2.43, "RPBE": 1.87, "PBEsol": 2.8}, "in_r²SCAN+rVV10": {"each_atom's_nearest_in_the_slab_ang": ["Ag 2.78, Ag 2.78, Ag 2.78"], "heights_over_the_clean_slab's_highest_atom_but_H_ang": [2.15], "largest_move_of_a_slab_atom_but_H_ang": 0.1, "bader_charge_e": 0.1, "atoms'_Hirshfeld_moments_muB": [0.0], "moment_of_the_cell_muB": 0.0, "work_function_eV": 4.49}}, "free_atom's_unpaired_electrons": {"r²SCAN+rVV10": 3.0, "RPBE": 3.0, "PBEsol": 3.0}, "clean_slab_in_r²SCAN+rVV10": {"work_function_eV": 4.53}, "run_times": ["search for a cluster's structures on the learned potential PET-MAD-S v1.6.0, 2 runs (65 to 66 atoms): 99 to 425 s each on 8 vCPUs (AMD EPYC, Intel Xeon).", "search for a cluster's structures on the learned potential PET-OMat-S v1.0.0, 2 runs (65 to 66 atoms): 52 to 133 s each on 8 vCPUs (AMD EPYC, Intel Xeon).", "r²SCAN+rVV10 points of a first look at a cluster (first steps chosen on PET-MAD-S v1.6.0, corrected to them), in the DFT code, 4 runs (65 to 66 atoms): 17 to 18 s each on one H100.", "r²SCAN+rVV10 points of a first look at a cluster (first steps chosen on PET-OMat-S v1.0.0, corrected to them), in the DFT code, 6 runs (65 to 66 atoms): 16 to 26 s each on one H100.", "r²SCAN+rVV10 points that relax a cluster, with the search for lower states (first steps chosen on PET-MAD-S v1.6.0, corrected to them), in the DFT code (66 atoms): 37 s on one H100.", "r²SCAN+rVV10 points that relax a cluster, with the search for lower states (first steps chosen on PET-OMat-S v1.0.0, corrected to them), in the DFT code, 3 runs (65 to 66 atoms): 34 to 41 s each on one H100.", "RPBE points that relax a cluster, with the search for lower states (first steps chosen on PET-OMat-S v1.0.0, corrected to them), in the DFT code, 2 runs (65 to 66 atoms): 26 to 27 s each on one H100.", "PBEsol points that relax a cluster, with the search for lower states (first steps chosen on PET-OMat-S v1.0.0, corrected to them), in the DFT code, 2 runs (65 to 66 atoms): 22 to 24 s each on one H100.", "r²SCAN+rVV10 single points of a cluster lifted off its slab, with the search for lower states, in the DFT code (2 atoms): 14 s on one H100.", "r²SCAN+rVV10 relaxation of a bulk metal in the DFT code (1 atoms): 8 s on 8 vCPUs (AMD EPYC).", "r²SCAN+rVV10 relaxation of a clean slab (64 atoms): 332 s on 16 vCPUs (AMD EPYC).", "test of whether clusters break a slab's bonds, on the learned potential PET-MAD-S v1.6.0 (68 atoms): 177 s on 4 vCPUs (AMD EPYC).", "test of whether clusters break a slab's bonds, on the learned potential PET-OMat-S v1.0.0 (68 atoms): 46 s on 4 vCPUs (Intel Xeon).", "RPBE relaxation of a bulk metal in the DFT code (1 atoms): 8 s on 8 vCPUs (AMD EPYC).", "RPBE relaxation of a clean slab, 2 runs (64 atoms): 20 to 197 s each on 16 vCPUs (AMD EPYC).", "PBEsol relaxation of a bulk metal in the DFT code (1 atoms): 8 s on 8 vCPUs (AMD EPYC).", "PBEsol relaxation of a clean slab, 2 runs (64 atoms): 19 to 202 s each on 16 vCPUs (AMD EPYC).", "r²SCAN+rVV10 single point of a clean slab, with the search for lower states, in the DFT code (64 atoms): 331 s on 16 vCPUs (AMD EPYC).", "r²SCAN+rVV10 states of a free atom in the DFT code (1 atoms): 44 s on 8 vCPUs (AMD EPYC).", "RPBE single point of a clean slab, with the search for lower states, in the DFT code (64 atoms): 211 s on 16 vCPUs (AMD EPYC).", "RPBE states of a free atom in the DFT code (1 atoms): 14 s on 8 vCPUs (AMD EPYC).", "PBEsol single point of a clean slab, with the search for lower states, in the DFT code (64 atoms): 175 s on 16 vCPUs (AMD EPYC).", "PBEsol states of a free atom in the DFT code (1 atoms): 13 s on 8 vCPUs (AMD EPYC)."]}